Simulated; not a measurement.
{"title": "Diffusion of Pt through hexagonal VN, as an interstitial", "series": ["Guests in hexagonal VN, between the sites", "Pt in conducting nitrides, between the sites"], "method": "Plane-wave PAW DFT in our DFT code, in a neutral periodic cell of the ideal crystal, of fixed size, at 0 K, with no zero-point energy or spin–orbit coupling. The learned potential PET-OMat-S 1.0 proposed starting structures, and gives none of the values. r²SCAN relaxed them with quicker settings: a 2×2×2 k-mesh, a smearing of 0.2 eV, coarser grids, larger cores for a host's late metals, and plane waves that fade out around 390 eV. r²SCAN's energies are single points at those structures, on a 6×6×6 mesh (interpolated from a coarser one) with that cutoff at 570 eV and a search for lower electronic and magnetic states, and are extrapolated from a smearing of 0.1 eV to none. PBEsol, RPBE and optB86b-vdW gave single points on the coarse mesh, with spin only where r²SCAN has moments and with those structures stretched to each one's own lattice, and take r²SCAN's correction for the mesh.", "search": "The potential found 18 forms and tried 129 paths between them. r²SCAN then made 34 relaxations, screened the saddles that could matter by single points, and made 21 climbing-image elastic bands, from bent starts. No saddle's vibrations were calculated. The search lets the guest push out a host atom that stays near, but adds no other defect to the ideal crystal. This is diffusion through the perfect lattice, while in a real film grain boundaries are often much faster.", "definitions": "The migration barrier is the highest saddle of the lowest path found on which the guest can travel without end, over the defect's lowest form. The highest saddle over the guest's own element is the solution energy plus the barrier. The guest comes from face-centred cubic Pt. A relaxation volume is by how much the defect would swell the crystal at a fixed shape (which the bulk modulus also assumes), and directions are on the conventional cell's three axes.", "known_errors": "Interstitials' barriers in compounds haven't been checked against measurements. In tests, a final mesh 1.6 times as dense moved 9 barriers by 0.01 eV on average (0.4% of their size, and 0.03 eV at most), and 21 vacancies' formation energies by 0.03 eV on average (1.4% of their size, and 0.13 eV at most). Cells of twice the size moved 14 barriers by 0.09 eV on average (3.0% of their size, and 0.39 eV at most), and 12 vacancies' formation energies by 0.07 eV on average (2.3% of their size, and 0.29 eV at most). VASP in our DFT code's place moved 7 barriers by 0.01 eV on average (0.3% of their size, and 0.02 eV at most), and 4 vacancies' formation energies by 0.01 eV on average (0.3% of their size, and 0.02 eV at most). The search can miss a lower path or form. Of 53 routes that a test searched again, twice as hard and with other potentials, 4 ended with a saddle or a resting form over 0.1 eV lower, and 2 with one that much higher, by up to 23% of the barrier. ", "host": {"name": "hexagonal VN", "structure": "WC type", "space_group": "P-6m2 (187)", "r²SCAN lattice constants, Å": [2.728, 2.728, 2.633], "r²SCAN bulk modulus, GPa": 359, "supercell": "128 sites, at least 10.53 Å from their images", "formation energy, eV per atom": {"r²SCAN": -1.35, "PBEsol": -1.38, "RPBE": -0.97, "optB86b-vdW": -1.37}, "r²SCAN mean Bader charges, e": {"V": 1.49, "N": -1.49}, "r²SCAN chemical potentials, in eV from the pure elements'": {"V-rich": {"V": 0.0, "N": -2.71}, "N-rich": {"V": -2.71, "N": 0.0}}}, "values": {"migration barrier, eV": {"r²SCAN": 1.11, "PBEsol": 1.23, "RPBE": 1.17, "optB86b-vdW": 1.16}, "solution energy, eV": {"r²SCAN": 14.06, "PBEsol": 13.96, "RPBE": 12.96, "optB86b-vdW": 13.67}, "highest saddle over the guest's own element, eV": {"r²SCAN": 15.17, "PBEsol": 15.19, "RPBE": 14.13, "optB86b-vdW": 14.83}, "directions": "That barrier is for travel in all three dimensions.", "agreement": "r²SCAN, PBEsol, RPBE and optB86b-vdW put the migration barrier from 1.11 to 1.23 eV, a spread of 11% of r²SCAN's value."}, "rates": {"about": "Each is log₁₀ of a rate in s⁻¹, as ν exp(−E/kT) with that functional's energy. ν is 3.1 THz, the frequency in a sine-shaped well of the limiting hop's r²SCAN height, length and mass. That leaves out the entropy and the number of equivalent hops, which can add two or more decades, and an error of 0.1 eV is 0.75 decades at 400 °C.", "one interstitial's passages over the highest saddle": {"100 °C": {"r²SCAN": -2.5, "PBEsol": -4.1, "RPBE": -3.4, "optB86b-vdW": -3.2}, "400 °C": {"r²SCAN": 4.2, "PBEsol": 3.3, "RPBE": 3.7, "optB86b-vdW": 3.8}, "800 °C": {"r²SCAN": 7.3, "PBEsol": 6.7, "RPBE": 7.0, "optB86b-vdW": 7.0}}}, "the lowest form, in r²SCAN": {"form": "The guest is on a site of V, 0.46 Å from its centre. An atom of V (2.2 Å from the guest) lies off the sites, 1.7 Å from an atom of N.", "guest's nearest atoms' distances, Å": {"N": [1.98, 2.12, 2.16, 2.21], "V": [2.19, 2.43, 2.48, 2.54]}, "guest's Bader charge, e": 0.08, "guest's Bader volume, Å³": 13.6, "guest's moment, μB": 0.0, "relaxation volume, Å³": 24.7, "atoms around the guest (x y z from it, Å)": "N 1.32 -0.83 1.23; N 1.12 -0.71 -1.65; N -0.35 1.82 1.11; V -1.62 0.58 -1.36; N -1.81 -0.68 1.06; V -0.32 0.12 2.40; V 2.47 0.09 -0.26; V 1.10 -2.27 -0.27; N -0.34 1.94 -1.72; V 1.01 2.52 -0.27; N -1.79 -1.01 -1.92; V -1.73 -2.23 -0.30; V -0.24 0.13 -3.02; N 2.39 1.70 1.05; V -1.76 2.64 -0.24; N -0.33 -3.02 1.04; N 2.39 1.70 -1.59; V -3.33 0.23 -0.14; V 2.45 0.12 2.40; N -0.32 -3.05 -1.60; V 1.06 -2.29 2.40"}, "the highest saddle, in r²SCAN": {"on a hop in which": "the guest moves 1.51 Å and an atom of V moves 1.39 Å", "guest's nearest atoms' distances, Å": {"N": [1.83, 1.97], "V": [2.11, 2.22, 2.35]}, "guest's Bader charge, e": -0.17, "guest's Bader volume, Å³": 13.9, "guest's moment, μB": 0.0, "relaxation volume, Å³": 27.2, "atoms around the guest (x y z from it, Å)": "N -1.78 -0.24 -0.35; N 1.94 0.03 -0.35; V 0.79 1.41 1.35; V 0.36 1.06 -1.92; V -1.32 -1.67 0.99; N 0.20 -2.38 -0.38; V 1.68 -1.54 0.96; N 0.30 2.56 -0.40; V -1.24 -1.57 -1.70; N -1.23 0.04 2.38; V 1.63 -1.51 -1.67; V -2.57 0.84 0.99; N 1.68 0.05 2.37; V -2.57 0.88 -1.69; N -1.14 0.11 -2.99; N 0.21 -2.29 2.28; V 3.11 0.90 0.96; N 1.63 0.10 -3.03; N -2.49 2.43 -0.35"}, "path": {"about": "Energies here are r²SCAN's with the quicker settings, over form A, which is the lowest with the final ones. These hops can be repeated without end, and each round advances the guest by 2.63 Å along [0 0 1] on average.", "forms": {"A": {"energy, eV": 0.0, "form": "The guest is on a site of V, 0.46 Å from its centre. An atom of V (2.2 Å from the guest) lies off the sites, 1.7 Å from an atom of N."}, "B": {"energy, eV": 0.3, "form": "The guest lies off the sites, 1.37 Å from the nearest."}, "C": {"energy, eV": 0.4, "form": "The guest is on a site of V, 0.65 Å from its centre. An atom of V (2.1 Å from the guest) lies off the sites, 2.04 Å from an atom of V."}}, "hops": [{"from": "A", "to": "B", "in which": "the guest moves 1.51 Å and an atom of V moves 1.39 Å", "top, eV": 1.07}, {"from": "B", "to": "A", "in which": "the guest moves 1.51 Å and an atom of V moves 1.39 Å", "top, eV": 1.07}, {"from": "A", "to": "C", "in which": "an atom of V moves 1.11 Å", "top, eV": 0.89}, {"from": "C", "to": "A", "in which": "an atom of V moves 1.11 Å", "top, eV": 0.89}]}, "run_times": ["r²SCAN relaxation of the perfect supercell, in our DFT code (128 atoms): 50 s on 16 vCPUs (AMD EPYC).", "r²SCAN single points at the full cutoff, on the fine mesh with a search for lower electronic states, and on the coarse mesh, in our DFT code, 5 runs (128 to 129 atoms): 43 to 50 s each on one H100.", "single points in PBEsol, RPBE, optB86b-vdW, in our DFT code, 2 runs (128 to 129 atoms): 11 to 27 s each on one H100.", "relaxations of a reference crystal or molecule in each functional, in our DFT code, 8 runs (1 to 2 atoms): 5 to 28 s each on 8 vCPUs (AMD EPYC, AMD EPYC 9755).", "a search for forms and paths with the learned potential PET-OMat-S 1.0, which only proposes structures (129 atoms): 2,896 s on 8 vCPUs (AMD EPYC).", "a stretch of the search for the lowest path, which is many r²SCAN relaxations and elastic bands, in our DFT code (129 atoms): 586 s on one H100."]}